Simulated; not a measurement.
{"reaction": "Ir(acac)(CO)2 + (CH3)2NNH2 → Ir(CH3N(CH3)NH)(CO)2 + Hacac", "what": "Protolysis in the gas: the CH3N(CH3)NH of (CH3)2NNH2 takes the place of acac on Ir, and that leaves with its H.", "abbreviations": {"Hacac": "acetylacetone (enol), C5H8O2", "acac": "acetylacetonate, C5H7O2"}, "about": "One reaction of two uncharged molecules in the gas. The first is a precursor for atomic layer or chemical vapour deposition, a fragment of one or the product of its earlier exchanges, and the other a co-reactant, etchant, by-product or radical that it may meet. Such reactions run where doses overlap, and are only analogues of those on a surface. The reaction was listed by rule, so the same pair may react faster in another way, and its molecules may never have been made. Each is taken as a monomer, though some, such as BH3 and many of Al's, dimerise. Formulas show which atoms are joined, and no multiple bonds.", "method": {"program": "PySCF 2.15.1, in Gaussian basis sets with density fitting. Elements beyond Kr have scalar-relativistic core potentials, and lighter ones no relativity.", "search": "The learned potential OrbMol-v2 searched each molecule's shapes, conformers and spins. It sought the path from random guesses with the bonds half made, and by drawing the free molecules together, and followed each saddle down on both sides. Isomers of one complex are taken to interconvert freely.", "structures": "The lowest few forms of each molecule and the lowest path's saddles were relaxed in ωB97X-D3(BJ), in def2-TZVP with def2-SVP on C and H. So were that path's intermediates, and the reactants' complex and the deepest one where the potential binds them by over 34 kJ/mol, in one whole spin. That functional also gave the harmonic vibrations (by finite differences), the dipoles, the Mayer bond orders and the Hirshfeld charges, whose free atoms are spherical, spin-restricted Hartree–Fock ones.", "energies": "Single points on those structures in def2-TZVPD, with no counterpoise correction. ωB97M-V is the main method, and each molecule has the spin that is lowest in it. Open shells are unrestricted, and so is a singlet saddle, pair's complex or molecule with a partly filled d shell, where ωB97X-D3(BJ) finds that lower. Those states were tested for stability only in that functional, from which the others start. The d⁰ molecules of Cr, Ru and Os were tested too, unless a doubt says otherwise, but are taken as open shells only where all four functionals prefer that by 8 kJ/mol or more, since exact exchange favours it. Other singlet molecules are restricted and untested. r²SCAN has no exact exchange, and usually puts barriers too low. Spin–orbit coupling is left out, but for the levels of free O, OH and halogen atoms, which are from separate first-order PBE0 runs in our DFT code.", "thermal_terms": "Ideal gases at 1 bar, of rigid rotors with unscaled harmonic vibrations, each in one conformer. The entropy of modes under about 100 cm⁻¹ is damped by Grimme's formula. All the methods share these terms.", "rates": "Transition-state theory from the free reactants over each saddle, with Eckart's tunnelling. That is in series with their meeting, as hard spheres 5 Å across, and with the products' parting, by detailed balance with such a meeting (or for a single product, with its falling apart at kT/h). They're forward rates, in the limit of high pressure, with any complex in a steady state. An error of 10 kJ/mol changes one eightfold at 300 °C. The shared entropies' error can be tenfold too, and isn't in the spread."}, "known_errors": ["Against measurements on small molecules, ωB97M-V missed three of our five marks. Its reaction enthalpies are off by 7 kJ/mol on average (8%) in 27 cases with no transition metal, which passed, and by 20 (24%) in 14 with one, which missed. Its 16 rates of abstraction are off threefold on average, which passed. Its 12 other rates are off twentyfold, and their changes between like cases by 106%, which missed. The worst are its only two of transition metals: Ti(NMe2)4 with NH3 is ten million times too slow, for no known reason, and Fe(CO)4 with H2, which changes spin, 20,000 times too fast. Its 20 activation energies are off by 7 kJ/mol (42%), which missed. In that order CCSD(T), which lacks that Ti case, is off by 6%, 16%, elevenfold, eightfold and 21%. Four more cases have no calculated rate. Nearly all the rates are of silanes and germanes, and none is of Mo, W, Ru, Rh or Ir, nor of an exchange between centres, a silylation, an addition to an oxo or a transfer of O.", "In 47 random cases with a rate, most of them small, a separate search from other random starts gave one over ten times higher in 1 (2%), by 300,000 times, and over ten times lower in 2.", "DFT refines only the potential's lowest saddle for a stage, unless that fails. "], "molecules": {"Ir(acac)(CO)2": {"spin": "singlet", "reacting_bonds": ["Ir–O 2.04 Å, order 0.47; summed over that group's 2 donor atoms, 0.94"], "charges_e": ["Ir +0.09"], "dipole_D": 4.24, "symmetry_number": 2}, "(CH3)2NNH2": {"spin": "singlet", "reacting_bonds": ["H–N 1.01 Å, order 0.99"], "dipole_D": 1.7, "symmetry_number": 1}, "Ir(CH3N(CH3)NH)(CO)2": {"spin": "singlet", "reacting_bonds": ["Ir–N 2.04 Å, order 0.72; summed over that group's 2 donor atoms, 1.22"], "charges_e": ["Ir +0.01"], "dipole_D": 4.91, "symmetry_number": 1}, "Hacac": {"spin": "singlet", "reacting_bonds": ["H–O 1.01 Å, order 0.86"], "dipole_D": 3.23, "symmetry_number": 1}}, "reaction_enthalpy_at_298_K_kJ_mol": {"ωB97M-V": 66.9, "PW6B95-D3(BJ)": 64.2, "PBE0-D3(BJ)": 58.9, "r²SCAN-D4": 60.1, "range": "8.0 kJ/mol, 13% of their mean size", "signs": "agree"}, "of_which_zero_point_kJ_mol": -1.2, "reaction_entropy_at_298_K_J_mol_K": 14.4, "ωB97M-V_reaction_free_energy_at_1_bar_kJ_mol": {"100 °C": 61.4, "200 °C": 59.9, "300 °C": 58.3, "400 °C": 56.8}, "paths": [{"whole_spin": "singlet", "tries": 192, "path": "The lowest found. A lower one may exist.", "stages": [{"saddle_between": "the reactants' complex and the products' complex, by descents in DFT", "imaginary_mode_cm-1": "92i", "enthalpy_over_the_free_reactants_at_298_K_kJ_mol": {"ωB97M-V": 55.8, "PW6B95-D3(BJ)": 61.7, "PBE0-D3(BJ)": 57.1, "r²SCAN-D4": 52.6, "range": "9.1 kJ/mol, 16% of their mean size", "signs": "agree"}, "of_which_zero_point_kJ_mol": 1.6, "entropy_at_298_K_J_mol_K": -188.0, "parting": ["Ir–O 2.09 Å, order 0.32", "H–N 2.29 Å, order 0.04"], "forming": ["Ir–N 2.04 Å, order 0.69", "H–O 0.99 Å, order 0.88"], "charge_on_the_first_reactants_atoms_e": 0.07, "structure_Å": "Ir 0.00 0.00 0.00; C -0.63 -4.79 3.69; H -1.69 -5.07 3.57; H -0.03 -5.61 3.26; H -0.40 -4.68 4.75; C -0.36 -3.54 2.92; O -0.61 -3.67 1.63; C 0.07 -2.38 3.54; H 0.12 -2.36 4.63; C 0.36 -1.19 2.80; C 0.42 0.14 3.49; H 1.17 0.79 3.00; H -0.57 0.61 3.36; H 0.63 0.04 4.56; O 0.57 -1.27 1.57; C -0.68 1.00 -1.36; O -1.14 1.63 -2.21; C 1.70 0.76 -0.21; O 2.75 1.22 -0.32; C -2.89 0.62 1.67; H -2.10 1.36 1.48; H -3.33 0.81 2.67; H -3.69 0.76 0.91; N -2.32 -0.72 1.63; C -3.34 -1.71 1.94; H -4.19 -1.67 1.21; H -2.91 -2.72 1.90; H -3.75 -1.53 2.95; N -1.74 -1.01 0.36; H -2.47 -0.93 -0.35; H -0.56 -2.80 1.16"}], "lowest_complexes_found": [{"what": "the reactants' complex", "enthalpy_over_the_free_reactants_at_298_K_kJ_mol": {"ωB97M-V": -27.3, "PW6B95-D3(BJ)": -24.5, "PBE0-D3(BJ)": -25.1, "r²SCAN-D4": -26.8, "range": "2.8 kJ/mol, 11% of their mean size", "signs": "agree"}, "entropy_at_298_K_J_mol_K": -161.3, "parting": ["Ir–O 2.04 Å, order 0.48; summed over that group's 2 donor atoms, 0.95", "H–N 1.02 Å, order 0.99"], "forming": ["Ir–N 4.19 Å, order 0.00", "H–O 2.35 Å, order 0.00"], "charge_on_the_first_reactants_atoms_e": 0.01}]}], "rates": {"°C": [100, 200, 300, 400], "log10_rate_constant_cm3_per_molecule_and_s": {"ωB97M-V": [-24.1, -22.4, -21.2, -20.4], "PW6B95-D3(BJ)": [-25.0, -23.0, -21.8, -20.8], "PBE0-D3(BJ)": [-24.3, -22.5, -21.3, -20.5], "r²SCAN-D4": [-23.7, -22.0, -20.9, -20.1], "range": [1.3, 1.0, 0.9, 0.7]}, "ωB97M-V_log10_chance_per_collision": [-14.6, -12.9, -11.8, -11.0], "ωB97M-V_limited_at_300_°C_by": "a saddle", "ωB97M-V_tunnelling_factor_at_the_highest_saddle": [1.0, 1.0, 1.0, 1.0]}, "run_times": ["search over shapes, conformers and spins, with the learned potential OrbMol-v2, 4 runs (12 to 19 atoms): 20 to 107 s each on 4 vCPUs (AMD EPYC, Intel Xeon).", "ωB97X-D3(BJ) relaxations and vibrations, and single points in four functionals, in PySCF (19 atoms): 1,615 s on 16 vCPUs (AMD EPYC).", "ωB97X-D3(BJ) relaxations and vibrations, and single points in four functionals, in PySCF (12 atoms): 291 s on 4 vCPUs (AMD EPYC).", "ωB97X-D3(BJ) relaxations and vibrations, and single points in four functionals, in PySCF, 2 runs (15 to 16 atoms): 399 to 1,343 s each on 8 vCPUs (AMD EPYC, Intel Xeon).", "search for a reaction's path, with the learned potential OrbMol-v2, 3 runs (31 atoms): 871 to 1,096 s each on 16 vCPUs (Intel Xeon).", "ωB97X-D3(BJ) saddle search and vibrations, and single points in four functionals, in PySCF (31 atoms): 9,462 s on 32 vCPUs (AMD EPYC).", "ωB97X-D3(BJ) relaxation of a complex, its vibrations, and single points in four functionals, in PySCF (31 atoms): 5,876 s on 32 vCPUs (Intel Xeon)."]}